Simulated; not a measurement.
{"formula": "RbV2SbO8", "space_group": "C2/m", "property": "Bader charges", "method": {"name": "r²SCAN, with Bader's analysis of the density", "program": "our DFT code", "known_error": "In our tests on over 100 crystals, our DFT code's and VASP's mean charges of an element differed by 0.01 e in the median, and by about 0.3 e at most, in perchlorates, where our DFT code's match a calculation with all the electrons."}, "notes": ["Sites are numbered by element in the order of the structure's list, and are given only where an element's atoms differ by 0.05 e or more.", "A Bader charge is not an oxidation state: in a salt it's usually smaller, and in an alloy it also counts how the atoms share the space.", "Our own script averages the atoms' charges, and gives any maximum of the density on a bond between two like atoms of a non-metal or metalloid to those atoms.", "The values leave out spin–orbit coupling.", "The remaining notes are on the crystal's structure and ground state.", "In a chromate or an alkali metal's vanadate, the gap in r²SCAN can be too wide, as four were by 15 to 23% in our tests."], "values": {"mean_charges_e": {"Rb": 0.91, "V": 2.28, "Sb": 3.18, "O": -1.08}, "charges_of_unlike_sites_e": {"O1": -1.11, "O2": -0.89, "O3": -1.17}, "mean_basin_volumes_Å3": {"Rb": 27.1, "V": 7.8, "Sb": 8.7, "O": 17.4}}, "structure": {"cell": {"a": 8.816, "b": 5.634, "c": 8.119, "beta": 94.5}, "sites": [["Rb", "2a", 0, 0, 0], ["V", "4i", 0.3728, 0, 0.6957], ["Sb", "2c", 0, 0, 0.5], ["O", "4i", 0.2224, 0, 0.5472], ["O", "4i", 0.3189, 0, 0.8805], ["O", "8j", 0.0177, 0.242, 0.3275]], "relaxed_in": "r²SCAN", "starting_structure": "a guess, made by putting other elements into another crystal's structure, and relaxing or resizing it with learned potentials"}, "ground_state": {"method": "r²SCAN", "program": "our DFT code", "energy_above_hull_meV_per_atom": 0, "magnetic_order": "none"}, "notes_on_the_results": {"notes": ["The basins leave out 5% of the cell, where the density is under 0.001 electrons per bohr³."]}, "run_times": {"this_property": ["Our DFT code, r²SCAN single point with Bader charges (12 atoms, 196 k-points): 34 s on 4 vCPUs (Intel Xeon)."]}}